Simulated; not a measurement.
{"property": "segregation of a dopant, solute or vacancy to a planar fault", "host": "BN", "host_structure": "zinc-blende", "fault": "coherent twin boundary on (1 1 1)", "guest": "interstitial He, neutral", "series": ["Interstitials at the coherent twin boundary on (1 1 1) in zinc-blende BN"], "definition": "A segregation energy is that of the cell with the guest at a site, less that with it at the reference, 8.1 Å from the fault's middle. A negative one means that the fault binds the guest. The twin is a rotated one, which keeps the crystal's polarity. The record is for this charge alone, which needn't be the stable one.", "method": "r²SCAN, with plane waves and PAW, in a fixed periodic cell of 384 sites, in which the faults lie 17 Å apart and the guest 8.8 Å from its images. The learned potential PET-MAD, which knows no charge, relaxed 46 starts, in the empty spheres and bonds near the fault and far from it. r²SCAN relaxed every atom from 7 starts, among them the potential's lowest forms, shaken and without symmetry. The plane waves faded out smoothly about a cutoff of 510 eV, with Gaussian smearing of 0.01 eV, and energies are taken to zero width. The k-mesh was 3×3×1, shifted off Γ. The DFT code's search for lower electronic states ran on each final structure, and included magnetic ones. HSE06 and PBEsol repeated the main sites as single points on r²SCAN's structures, at 480 and 480 eV. The structures were scaled by 0.999 for PBEsol, which brings the pure host to that functional's own volume. There is no spin–orbit coupling, and no vibration or temperature. Neighbours are listed out to 1.91 Å, or to 1.22 times the nearest one's distance if that is more.", "known_errors": "No segregation energy has been checked against a measurement. Wider or longer cells moved ten guests' energies by 0.003 eV (3%) on average, and at most by 0.019. A search with about three times the starts, and harder shakes, changed one of 32 cases drawn at random by over 0.01 eV: an interstitial H, by 0.08. None of those guests had a lone pair.", "segregation_energy_on_the_lowest_site_found_in_the_fault's_own_layers_eV": {"r2SCAN": -0.749, "HSE06": -0.732, "PBEsol": -0.709}, "agreement": "The methods agree on the sign. They span 0.04, or 5% of their mean size.", "sites": [{"height_ang": -0.11, "segregation_energy_eV": {"r2SCAN": -0.749, "HSE06": -0.732, "PBEsol": -0.709}, "r2SCAN": {"neighbours_ang": "3 B at 1.673, 3 N at 1.777, 3 N at 1.929", "bader_charge_e": -0.08, "gap_on_a_mesh_that_misses_the_band_edges_eV": 5.41}}, {"height_ang": -2.35, "segregation_energy_eV": {"r2SCAN": 0.009}, "r2SCAN": {"neighbours_ang": "3 B at 1.621, 1 B at 1.629, 6 N at 1.848", "bader_charge_e": -0.09, "gap_on_a_mesh_that_misses_the_band_edges_eV": 5.4}}, {"height_ang": -6.01, "segregation_energy_eV": {"r2SCAN": 1.301}, "r2SCAN": {"neighbours_ang": "4 N at 1.645, 6 B at 1.851", "bader_charge_e": -0.1, "gap_on_a_mesh_that_misses_the_band_edges_eV": 5.39}}, {"height_ang": 8.08, "role": "the reference", "stands_at_eV": 0.0, "r2SCAN": {"neighbours_ang": "4 B at 1.621, 6 N at 1.848", "bader_charge_e": -0.09, "gap_on_a_mesh_that_misses_the_band_edges_eV": 5.4}}], "relaxation_volume_at_the_reference_from_the_cell's_pressure_r2SCAN_ang3": 4.1, "clean_fault_r2SCAN": {"energy_mJ_per_m2": 93.8, "expansion_along_the_normal_ang": 0.019, "volume_for_each_site_ang3": 5.89}, "perfect_crystal_r2SCAN": {"space_group": "F-43m (216)", "unstrained_cell_to_which_the_indices_refer": {"a_ang": 3.61, "b_ang": 3.61, "c_ang": 3.61, "alpha": 90.0, "beta": 90.0, "gamma": 90.0}, "bulk_modulus_at_fixed_shape_and_sites_GPa": 391, "unstrained_gap_eV": 5.0}, "structures_r2SCAN": {"about": "The atoms are those nearest the guest, in Å from it, with z along the fault's normal.", "cell_ang": [[7.657, -4.421, 0.0], [0.0, 8.842, 0.0], [0.0, 0.0, 33.382]], "at_a_height_of_-0.11_ang": ["He 0.000 0.000 0.000", "B 1.318 0.761 -0.693", "B 0.000 -1.522 -0.693", "B -1.318 0.761 -0.693", "N 1.317 0.760 0.920", "N 0.000 -1.520 0.920", "N -1.317 0.760 0.920", "N -1.296 -0.748 -1.217", "N 0.000 1.496 -1.217", "N 1.296 -0.748 -1.217", "B -1.291 -0.745 1.436", "B 0.000 1.491 1.436", "B 1.291 -0.745 1.436"], "at_the_reference": ["He 0.000 0.000 0.000", "B -1.323 0.764 -0.543", "B 0.000 -1.528 -0.543", "B 1.323 0.764 -0.543", "B 0.000 0.000 1.622", "N -1.306 0.754 1.067", "N 1.306 0.754 1.067", "N 0.000 -1.508 1.067", "N -1.305 -0.754 -1.070", "N 0.000 1.507 -1.070", "N 1.305 -0.754 -1.070"]}, "run_times": ["r²SCAN relaxation of the perfect crystal, in the DFT code (2 atoms): 6 s on 8 vCPUs (AMD EPYC).", "r²SCAN relaxation of a fault, with single points of it and of the perfect crystal, in the DFT code (32 atoms): 139 s on 16 vCPUs (Intel Xeon).", "a search of a guest's sites and forms on the learned potential PET-MAD (384 atoms): 391 s on 32 vCPUs (Intel Xeon).", "r²SCAN runs of the wide cell without a guest, in the DFT code, 2 runs (384 atoms): 24 to 224 s each on 16 vCPUs (AMD EPYC).", "r²SCAN relaxation and single point of a guest at one site, in the DFT code, 7 runs (385 atoms): 539 to 1,866 s each on 16 vCPUs (AMD EPYC, Intel Xeon).", "HSE06 single points on r²SCAN's structures, in the DFT code (385 atoms): 2,793 s on 32 vCPUs (Intel Xeon).", "PBEsol search for the perfect crystal's volume, in the DFT code (2 atoms): 4 s on 8 vCPUs (AMD EPYC).", "PBEsol single points on r²SCAN's structures, in the DFT code, 2 runs (385 atoms): 310 to 389 s each on 16 vCPUs (AMD EPYC, AMD EPYC 9755)."]}